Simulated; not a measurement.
{"material": "amorphous Si₅₂Mg₄₃Y₅ oxide", "family": "silicate, aluminate and oxynitride glasses", "design": {"Al": 0, "Mg": 43, "Sr": 0, "La": 0, "Y": 5, "Sc": 0, "Ta": 0, "Ti": 0, "nitrogen": 0}, "nominal_atomic_percent": {"Si": 20.43, "Mg": 16.9, "Y": 1.97, "O": 60.71}, "method": "One small cell of this glass, which a learned potential quenched from the melt. r²SCAN in the DFT code relaxed the atoms without spin, in a cell whose volume the potential had set, and HSE06 was run on the result. A gap lies between a cell's highest filled and lowest empty levels at Γ, so tail and defect states count. The formation energy is from the elements' crystals and O₂ and N₂ molecules, with no correction. The quench is many orders of magnitude faster than any real melt's, and the glass has no hydrogen or pores, so a deposited film may be denser or lighter. This composition may crystallise or unmix when it is really melted.", "check_against_measurements": "None of these values has been checked against measurements.", "atoms_in_the_cell": {"Mg": 13, "O": 48, "Si": 16, "Y": 2}, "shows_crystalline_order": false, "formation_energy_ev_per_atom": -2.992, "r2scan_gap_ev": 4.371, "hse06_gap_ev": 5.463, "relaxation": {"converged": true, "steps": 5, "energy_change_ev": -0.073, "largest_force_left_ev_per_angstrom": 0.054}, "structure_from_the_learned_potential": {"cubic_cell_side_angstrom": 10.065, "positions_angstrom": {"Mg": [[5.132, 6.832, 1.423], [4.361, 1.744, 9.225], [8.571, 0.145, 4.664], [5.33, 6.833, 5.251], [0.031, 4.924, 7.878], [7.77, 0.724, 9.675], [3.066, 7.062, 3.555], [6.249, 1.691, 5.501], [1.055, 2.2, 4.554], [3.384, 0.122, 5.423], [6.586, 4.186, 10.006], [2.044, 3.271, 10.023], [0.915, 7.833, 5.361]], "O": [[2.782, 2.117, 5.675], [8.267, 1.898, 5.537], [8.403, 5.172, 0.232], [5.181, 3.463, 8.742], [1.904, 4.415, 7.038], [2.551, 1.033, 3.246], [0.6, 7.288, 0.815], [4.338, 5.41, 6.823], [3.392, 2.012, 0.859], [5.586, 4.889, 1.454], [4.723, 5.701, 3.708], [1.672, 8.562, 3.661], [2.205, 5.184, 0.065], [0.21, 3.935, 4.307], [2.666, 2.296, 8.394], [7.241, 6.541, 5.603], [4.873, 0.383, 2.416], [6.696, 3.798, 3.628], [6.47, 5.48, 8.153], [8.87, 9.106, 0.444], [8.584, 1.121, 8.027], [2.033, 9.133, 6.426], [5.855, 0.337, 9.074], [6.438, 7.245, 10.023], [6.081, 3.542, 6.218], [0.212, 3.524, 9.306], [10.05, 3.691, 1.766], [2.487, 6.513, 5.345], [8.976, 5.839, 3.088], [3.619, 9.303, 8.497], [3.236, 7.198, 1.538], [6.358, 8.131, 2.457], [4.31, 3.02, 3.076], [9.796, 6.27, 6.378], [1.06, 8.986, 8.923], [4.544, 8.557, 4.334], [9.082, 8.562, 5.539], [8.675, 3.812, 7.168], [8.116, 7.526, 7.92], [2.376, 6.947, 7.888], [0.124, 0.65, 3.709], [5.637, 8.022, 7.55], [0.549, 2.188, 6.625], [1.535, 5.659, 2.629], [1.187, 9.848, 1.345], [6.689, 0.14, 4.217], [7.904, 2.645, 0.35], [5.028, 0.413, 6.556]], "Si": [[0.402, 8.871, 0.311], [1.337, 9.956, 2.956], [8.988, 2.223, 6.995], [9.148, 3.705, 0.377], [3.84, 1.643, 2.346], [8.512, 7.277, 6.33], [0.159, 4.812, 2.96], [5.336, 4.342, 2.988], [6.648, 7.076, 8.452], [5.659, 9.317, 3.347], [2.081, 2.709, 6.985], [1.953, 6.309, 1.128], [5.133, 9.566, 7.894], [5.48, 4.355, 7.44], [2.263, 8.602, 7.918], [2.746, 5.821, 6.753]], "Y": [[8.089, 4.453, 5.078], [8.19, 7.11, 1.397]]}}, "structure_relaxed_by_dft": {"cubic_cell_side_angstrom": 10.065, "positions_angstrom": {"Mg": [[5.103, 6.857, 1.382], [4.34, 1.737, 9.223], [8.58, 0.16, 4.678], [5.353, 6.835, 5.236], [0.019, 4.913, 7.863], [7.783, 0.734, 9.661], [3.058, 7.045, 3.563], [6.258, 1.705, 5.527], [1.062, 2.21, 4.548], [3.382, 0.12, 5.433], [6.566, 4.184, 10.033], [2.016, 3.268, 10.021], [0.922, 7.835, 5.38]], "O": [[2.799, 2.122, 5.67], [8.268, 1.916, 5.531], [8.391, 5.161, 0.232], [5.192, 3.442, 8.745], [1.9, 4.413, 7.049], [2.565, 1.023, 3.254], [0.595, 7.284, 0.823], [4.338, 5.402, 6.817], [3.389, 2.02, 0.861], [5.545, 4.91, 1.456], [4.708, 5.714, 3.721], [1.665, 8.553, 3.666], [2.203, 5.174, 0.087], [0.214, 3.935, 4.296], [2.643, 2.271, 8.392], [7.26, 6.538, 5.601], [4.889, 0.389, 2.408], [6.709, 3.831, 3.596], [6.459, 5.483, 8.155], [8.883, 9.114, 0.444], [8.591, 1.108, 8.015], [2.037, 9.135, 6.439], [5.864, 0.344, 9.07], [6.433, 7.259, 10.009], [6.078, 3.556, 6.211], [0.186, 3.508, 9.288], [10.065, 3.698, 1.739], [2.473, 6.499, 5.354], [8.984, 5.832, 3.063], [3.626, 9.311, 8.516], [3.222, 7.217, 1.548], [6.348, 8.119, 2.469], [4.324, 3.019, 3.076], [9.807, 6.286, 6.393], [1.063, 8.983, 8.927], [4.533, 8.573, 4.336], [9.085, 8.563, 5.532], [8.675, 3.808, 7.156], [8.114, 7.532, 7.918], [2.399, 6.949, 7.892], [0.139, 0.651, 3.714], [5.635, 8.028, 7.537], [0.55, 2.179, 6.608], [1.541, 5.656, 2.636], [1.196, 9.848, 1.352], [6.684, 0.13, 4.235], [7.895, 2.641, 0.345], [5.013, 0.413, 6.565]], "Si": [[0.411, 8.866, 0.324], [1.345, 9.953, 2.962], [8.984, 2.222, 6.994], [9.135, 3.694, 0.371], [3.847, 1.647, 2.346], [8.523, 7.284, 6.332], [0.164, 4.803, 2.945], [5.33, 4.368, 2.992], [6.646, 7.078, 8.438], [5.66, 9.311, 3.351], [2.066, 2.696, 6.984], [1.954, 6.301, 1.144], [5.137, 9.57, 7.9], [5.481, 4.348, 7.446], [2.279, 8.603, 7.933], [2.753, 5.806, 6.756]], "Y": [[8.101, 4.443, 5.067], [8.198, 7.086, 1.38]]}}, "run_times": ["a learned potential's quench at 7 K/ps in LAMMPS, 4 melts to a run, 4 runs (400 to 402 atoms): 3,370 to 5,062 s each on 4 vCPUs (AMD EPYC, Intel Xeon).", "a learned potential's quench of 6 small cells in LAMMPS (79 atoms): 277 s on 4 vCPUs (AMD EPYC).", "r²SCAN relaxation, 6 runs (79 to 81 atoms): 17 to 78 s each on 16 vCPUs (AMD EPYC).", "r²SCAN single point, 6 runs (79 to 81 atoms): 5 to 7 s each on 16 vCPUs (AMD EPYC).", "HSE06 single point, 6 runs (79 to 81 atoms): 14 to 26 s each on 16 vCPUs (AMD EPYC, Intel Xeon)."]}